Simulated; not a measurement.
{"formula": "AuAlSe2", "space_group": "Ibam", "property": "effective masses", "method": {"name": "r²SCAN+rVV10 without spin–orbit coupling or phonons, as the bare bands' conductivity masses, averaged over each edge's carriers at 300 K", "program": "The DFT code and BoltzTraP2 26.3.1", "known_error": "In our tests against HSE06 with spin–orbit coupling, r²SCAN's mean masses were 8% off for the electrons of 12 semiconductors and 13% off for the holes of nine, which were mostly too light."}, "notes": ["The layers lie in the ac plane.", "A carrier's mass is the harmonic mean over directions.", "The distance to the next band is the least at one k-point, among the states within 0.1 eV of the edge.", "Spin–orbit coupling on its heavy atoms can change the masses markedly.", "Coordinates of k are in the reciprocal axes of the conventional cell.", "The remaining notes are on the crystal's structure and ground state.", "The gap in r²SCAN+rVV10 is typically 20 to 30% too narrow, by our tests.", "With spin–orbit coupling a gap in r²SCAN+rVV10 is usually too narrow, so it needn't be nearer the real one than the gap without."], "caution": "The crystal's structure or ground state is in some doubt; see the notes after the results.", "values": {"electron_mass_mₑ": 0.32, "electron_masses_by_direction_mₑ": {"along b": 0.27, "along a": 0.3, "along c": 0.42}, "electron_mass_within_layers_mₑ": 0.35, "electron_density_of_states_mass_mₑ": 0.49, "effective_density_of_conduction_states_at_300_K_per_cm3": 8.5e+18, "conduction_bottom_at": "near k = (0, 0.19, 0)", "distance_to_the_next_conduction_band_eV": 0.06, "hole_mass_mₑ": 0.32, "hole_masses_by_direction_mₑ": {"along c": 0.16, "along b": 0.54, "along a": 0.83}, "hole_mass_within_layers_mₑ": 0.27, "hole_density_of_states_mass_mₑ": 0.4, "effective_density_of_valence_states_at_300_K_per_cm3": 6.4e+18, "valence_top_at": "zone-boundary point k = (0, 1, 0)", "distance_to_the_next_valence_band_eV": 1.79}, "structure": {"cell": {"a": 6.598, "b": 9.407, "c": 6.189}, "sites": [["Au", "4c", 0, 0, 0], ["Al", "4b", 0.5, 0, 0.25], ["Se", "8j", 0.1911, 0.3551, 0]], "relaxed_in": "r²SCAN+rVV10", "starting_structure": "a guess, made by putting other elements into another crystal's structure, and relaxing or resizing it with learned potentials"}, "ground_state": {"method": "r²SCAN+rVV10", "program": "dft", "energy_above_hull_meV_per_atom": 1, "magnetic_order": "none"}, "notes_on_the_results": {"notes": ["The remaining notes are on the crystal's structure and ground state.", "Only estimates put some other structures of this formula higher, so one may still be lower. They rest partly on a stored DFT result in the DFT code's r²SCAN+D4, shifted by a fit to the scale of the DFT code's r²SCAN+rVV10, and partly on a structure that a learned potential relaxed, and DFT didn't."]}, "run_times": {"this_property": ["r²SCAN+rVV10 single point with band energies, 2 runs (8 atoms, 48 k-points): 6 s (bands at 1 k-point) and 14 s (bands at 58 k-points) on 4 vCPUs (AMD EPYC).", "r²SCAN+rVV10 single point with band energies, 5 runs (8 atoms, 48 k-points): from 9 s (bands at 249 k-points) to 14 s (bands at 281 k-points) on 16 vCPUs (AMD EPYC), summing to 56 s.", "BoltzTraP2, band interpolation and Boltzmann transport (8 atoms, 4 bands, 806 irreducible k-points): 21 s on 4 vCPUs (Intel Xeon).", "Together these used 18 vCPU-minutes."]}}